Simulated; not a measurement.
{"series": "Wet etching by water, helped by NH₃, with 3 further water molecules: Si–H, with H or OH on the centre", "what_changes": "the number of OH groups on the centre", "about": "These values are gathered from the members' own records, and the series may have further members that aren't given here. A pair of members is compared in the methods that have both. The methods disagree on it if two put it in opposite orders, each by more than any stated margin, and it's otherwise too close to tell if one is within that margin. Signs are counted likewise. A percentage is null where the mean size is within the margin. Agreement between methods doesn't show that they're right.", "quantities": [{"quantity": "the free-energy barrier at 25 °C, in kJ/mol, as the largest rise from the separate reactants, their complex or an intermediate", "methods_and_checks": ["Each cluster is a free molecule, whose name gives the bond that breaks after a dash, or as atoms 1 and 2 of its SMILES, and one step's rate isn't a film's etch rate. The functionals' values are def2-TZVPD single points by PySCF 2.15.1, in SMD water unless another continuum is named, on B3LYP-D4's structures, which a learned potential proposed, and with B3LYP-D4's vibrations. Any CCSD(T) is Psi4 1.11's DLPNO, with MP2's correction to the basis limit and ωB97M-V's solvation. The separate reactants are the cluster alone, and the etchant with its waters, each at 1 mol/L but for water, which is pure. Every method's barrier is along the path whose top is the lowest found by ωB97M-V, though it may start from a minimum beside that path, and every method's highest free energy is on that same path, which needn't be the lowest by the other methods. These calculations missed their check against measurements. ωB97M-V's barriers are 13 kJ/mol (17%) off on average for molecules in water, and order 49 of 53 clearly different pairs rightly, but its differences are about as far off as the measured ones are large. Against films' etch rates it's 27 kJ/mol (30%) off for Si, Ge and their compounds, and 44 (54%) too low for metals' oxides. It orders only 24 of 35 clear pairs of films rightly, and wrongly makes nitride faster than silica in dilute HF, and Ge slower than Si in H₂O₂.", "Water's own path also runs in such a bath, so a barrier above water's doesn't mean that this etchant slows the step."], "members": [{"member": "SiH₃–H", "note": "Associative. Its record lists a doubt.", "ωB97M-V": 94.3, "PBE0-D3(BJ)": 88.9, "LC-ωPBE-D3(BJ)": 94.3, "CCSD(T)": 109.7, "ωB97M-V in C-PCM": 97.1}, {"member": "Si(OH)₃–H", "note": "Associative.", "ωB97M-V": 76.8, "PBE0-D3(BJ)": 69.7, "r²SCAN-D4": 63.0, "LC-ωPBE-D3(BJ)": 78.3, "CCSD(T)": 90.7, "ωB97M-V in C-PCM": 81.7}]}, {"quantity": "the path's highest free energy above the separate reactants at 25 °C, in kJ/mol", "methods_and_checks": ["Each cluster is a free molecule, whose name gives the bond that breaks after a dash, or as atoms 1 and 2 of its SMILES, and one step's rate isn't a film's etch rate. The functionals' values are def2-TZVPD single points by PySCF 2.15.1, in SMD water unless another continuum is named, on B3LYP-D4's structures, which a learned potential proposed, and with B3LYP-D4's vibrations. Any CCSD(T) is Psi4 1.11's DLPNO, with MP2's correction to the basis limit and ωB97M-V's solvation. The separate reactants are the cluster alone, and the etchant with its waters, each at 1 mol/L but for water, which is pure. Every method's barrier is along the path whose top is the lowest found by ωB97M-V, though it may start from a minimum beside that path, and every method's highest free energy is on that same path, which needn't be the lowest by the other methods. These calculations missed their check against measurements. ωB97M-V's barriers are 13 kJ/mol (17%) off on average for molecules in water, and order 49 of 53 clearly different pairs rightly, but its differences are about as far off as the measured ones are large. Against films' etch rates it's 27 kJ/mol (30%) off for Si, Ge and their compounds, and 44 (54%) too low for metals' oxides. It orders only 24 of 35 clear pairs of films rightly, and wrongly makes nitride faster than silica in dilute HF, and Ge slower than Si in H₂O₂.", "Water's own path also runs in such a bath, so a barrier above water's doesn't mean that this etchant slows the step."], "members": [{"member": "SiH₃–H", "ωB97M-V": 94.3, "PBE0-D3(BJ)": 88.9, "LC-ωPBE-D3(BJ)": 94.3, "CCSD(T)": 109.7, "ωB97M-V in C-PCM": 97.1}, {"member": "Si(OH)₃–H", "ωB97M-V": 76.8, "PBE0-D3(BJ)": 69.7, "r²SCAN-D4": 63.0, "LC-ωPBE-D3(BJ)": 78.3, "CCSD(T)": 90.7, "ωB97M-V in C-PCM": 81.7}]}]}